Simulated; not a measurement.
{"formula": "Zr3Nb3Ru10B4", "space_group": "Amm2", "property": "plasma frequency and Fermi velocity", "method": {"name": "r²SCAN", "program": "The DFT code and BoltzTraP2 26.3.1", "known_error": "In our tests on 28 metals, its plasma frequencies missed the measured ones by 13% in the median and were mostly too high, most of all in the magnets Fe and FeSn, at 1.7 and 2.6 times the measured."}, "notes": ["BoltzTraP2 interpolated the bands from 855 irreducible k-points. The sums over the Fermi surface are at 300 K, without spin–orbit coupling. The plasma frequency is Drude's, unscreened. All electrons are taken to have one mean free path λ, which isn't calculated. Correlations that make electrons heavier are left out."], "structure": {"cell": {"a": 3.076, "b": 13.343, "c": 13.328}, "sites": [["Zr", "2a", 0, 0, 0], ["Zr", "4d", 0, 0.1758, 0.3242], ["Nb", "2a", 0, 0, 0.648], ["Nb", "4d", 0, 0.2497, 0.0745], ["Ru", "2b", 0.5, 0, 0.326], ["Ru", "2b", 0.5, 0, 0.8204], ["Ru", "4e", 0.5, 0.1042, 0.5042], ["Ru", "4e", 0.5, 0.1058, 0.149], ["Ru", "4e", 0.5, 0.1739, 0.7173], ["Ru", "4e", 0.5, 0.1759, 0.9295], ["B", "2a", 0, 0, 0.204], ["B", "2a", 0, 0, 0.447], ["B", "4d", 0, 0.1212, 0.824]], "relaxed_in": "r²SCAN", "starting_structure": "a guess, made by putting other elements into another crystal's structure, and relaxing or resizing it with learned potentials"}, "values": {"plasma_frequency_eV": 2.33, "rms_fermi_velocity_1e5_m_per_s": 3.68, "resistivity_times_mean_free_path_1e-16_ohm_m2": 35.0, "lowest_plasma_frequency_eV": 2.04, "highest_plasma_frequency_eV": 2.8, "resistivity_times_mean_free_path_along_best_axis_1e-16_ohm_m2": 23.0, "resistivity_times_mean_free_path_along_worst_axis_1e-16_ohm_m2": 48.9}, "ground_state": {"method": "r²SCAN", "program": "dft", "energy_above_hull_meV_per_atom": 0, "magnetic_order": "none"}, "notes_on_the_results": {"notes": ["The plasma frequency is 2.80 eV along a, 2.08 along b and 2.04 along c, with a root mean square of 2.33. On their own k-mesh, these sums have 0.21 states per eV and atom at the Fermi level.", "The resistivity times λ is 23.0 × 10⁻¹⁶ Ω m² along a, 45.7 along b and 48.9 along c, with a harmonic mean of 35.0."]}, "run_times": {"this_property": ["r²SCAN single point with band energies, 8 runs (20 atoms, 162 k-points): from 20 s (bands at 59 k-points) to 81 s (bands at 320 k-points) on 16 vCPUs (AMD EPYC), summing to 7.5 min.", "BoltzTraP2, band interpolation and Boltzmann transport, 4 runs (20 atoms, 10 bands): from 3 s (59 irreducible k-points) to 6 s (855 irreducible k-points) on 4 vCPUs, summing to 16 s.", "Together these used 2.0 vCPU-hours."]}}